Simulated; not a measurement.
{"material": "P-4m2 AlGaAs₂(100) [zincblende (110)] on Ibam Ba₂ZnAs₂(010)", "family": "junctions of semiconductors and insulators", "design": {"substrate": "Ba2ZnAs2", "film": "AlGaAs2", "fit": 1}, "method": "One abrupt interface between two stoichiometric slabs in vacuum, at 0 K, with the film strained to the substrate. Indices are on the axes of each space group's standard setting. Each crystal was relaxed beforehand in r²SCAN+rVV10 in VASP. The learned potential PET-MAD ranked its faces and endings, and with D3 chose the arrangement, and but for magnetic metals and some other magnets set the film's thinning and inner displacements and each slab's far face, which DFT holds as they are. r²SCAN+rVV10 in our DFT code (PAW, 480 eV, dipole correction) relaxed up to 6 Å on each side of the interface, and the same atoms of each slab alone, for up to three pairs of endings. The values are those of the pair with the highest work of separation less the cost of its two cuts, which is the potential's less what the bare slabs gain in DFT. Band edges are those of the unstrained bulk crystals in HSE06, plus any spin–orbit shift from r²SCAN in VASP, lined up by the atoms' potentials in each slab's middle, and followed to the interface along any field there.", "check_against_measurements": {"summary": "The valence offsets were compared with published measurements on 103 pairs, whatever face was measured, and the conduction offsets on 40, many of them derived from measured gaps. They were 0.91 and 0.93 eV off (root mean square). Half of the valence offsets were within 0.38 eV, but 19 missed by over 1 eV, and the worst by 3.9 eV. Sorted afterwards, those with a face that is said to be made neutral by a partly filled plane, or with a warning of a field, did no better than predicting no change, and those with a gap of over 6 eV were about 1.2 eV off. The work and the dipole are unchecked. About a fifth of the library was added after this comparison: most of its magnets, ordered alloys and semimetals, every crystal of over 24 atoms, and those with Pr, Nd or a noble gas.", "properties": {"valence offset": {"bar": "missed, with a mean error in a change of 0.92 eV, against a bar of 0.35 and 1.76 for predicting no change", "least_change_taken_as_resolved": "0.95 eV"}, "conduction offset": {"bar": "missed, with a mean error in a change of 0.70 eV, against a bar of 0.35 and 1.42 for predicting no change", "least_change_taken_as_resolved": "0.95 eV"}}}, "known_limit": "Our DFT code often warns that a k-mesh, which is shifted off Γ, lacks the crystal's symmetry. For 107 bulk crystals with that warning, the HSE06 gaps were within 0.1 eV of VASP's. Its effect on the slabs is untested.", "warnings": ["Under this face, AlGaAs₂'s ordered cell has planes with unlike shares of Ga and Al, where a random alloy's are alike. So its bare levels and the values belong to this ordering and ending, and needn't be the alloy's.", "AlGaAs₂ is a small ordered cell, which stands for a crystal whose mixed atoms are usually disordered. Its gap and band edges may differ from a random one's by a few tenths of an eV.", "Nothing tests how far the two crystals would react in time, or whether this interface could be grown. Other faces, endings or oxygen contents can give very different values."], "caution": "Some of these results are doubtful; see the notes after them.", "substrate": {"formula": "Ba2ZnAs2", "space_group": "Ibam", "lattice_lengths_A": [6.881, 13.437, 6.543], "face": "(010)", "cells_in_the_ending": 1, "outer_planes_before_relaxing": "Ba₂, As₂ at 0.4 Å, Zn₂ at 1.9 Å", "on_the_relaxed_bare_face": "each element's outermost atom lies at a depth of 0.0 Å for Ba, 0.4 Å for As and 1.9 Å for Zn", "hse06_gap_eV": 1.12, "r2scan_rvv10_gap_without_spin_orbit_coupling_eV": 0.87, "spin_orbit_coupling_included": true, "bare_ionisation_energy_eV": 2.95, "bare_electron_affinity_eV": 1.83}, "film": {"formula": "AlGaAs2", "space_group": "P-4m2", "lattice_lengths_A": [3.996, 3.996, 5.672], "face": "(100)", "cells_in_the_ending": 1, "outer_planes_before_relaxing": "AlAs, GaAs at 2.0 Å", "on_the_relaxed_bare_face": "each element's outermost atom lies at a depth of 0.0 Å for As, 0.7 Å for Al and 2.2 Å for Ga", "note": "The lattice lengths are the unstrained crystal's, and the bare levels the strained film's.", "hse06_gap_eV": 1.75, "r2scan_rvv10_gap_without_spin_orbit_coupling_eV": 1.46, "spin_orbit_coupling_included": true, "bare_ionisation_energy_eV": 5.39, "bare_electron_affinity_eV": 3.64}, "fit": "6 cells of AlGaAs₂(100) on 3 of Ba₂ZnAs₂(010), with [011] along [100], in 135.1 Å² and 264 atoms; the film is strained by +0.2% and −0.9% in the plane and +0.4% along its normal", "values": {"valence_offset_eV": -0.76, "conduction_offset_eV": -0.13, "work_of_separation_J_per_m2": 0.58, "shortest_distance_across_A": 2.56, "interface_dipole_eV": 1.68, "alignment": "between types I and II, as the two conduction edges are nearly level"}, "standard_errors": {}, "definitions": {"valence_offset_eV": "The film's valence edge less the substrate's.", "conduction_offset_eV": "The film's conduction edge less the substrate's.", "work_of_separation_J_per_m2": "The energy to part the interface into two relaxed slabs, with the film still strained.", "shortest_distance_across_A": "The shortest distance between an atom of the substrate and one of the film.", "interface_dipole_eV": "How far joining raises the film's levels against the substrate's, from where a common vacuum level puts them."}, "search": ["the learned potential PET-MAD, with D3's dispersion, relaxed 32 placings of 2 pairs of endings, and has a work of separation of 0.59 J/m² for this one", "Ba₂ZnAs₂ ends, before relaxing and in one cell of its face, in Ba₂, As₂ at 0.4 Å, Zn₂ at 1.9 Å", "AlGaAs₂ ends, before relaxing and in one cell of its face, in AlAs, GaAs at 2.0 Å", "AlGaAs₂'s indices are on its ordered cell's axes, and its (100) is the (110) face of its parent zincblende"], "other_endings": ["in the same DFT with AlGaAs₂ ending in GaAs, AlAs at 2.0 Å, which ranks 0.06 J/m² behind: valence offset −0.77 eV, conduction offset −0.14 eV, dipole +1.78 eV and work of separation 0.52 J/m², with a bare ionisation energy of 5.50 eV for AlGaAs₂ and Ga–As nearest across (its joined cell's furthest atom, of Ga, moved 0.78 Å)"], "bonding": "shortest distance across 2.56 Å (Al–As, the film's atom first); contacts within 1.17 times their covalent radii and 0.7 Å of both atoms' shortest: Al–As 1.5 per nm² at 2.56–2.63 Å, As–Ba 6.7 per nm² at 3.19–3.74 Å, Al–Ba 3.0 per nm² at 3.72–3.88 Å", "structure": {"cell_A": [[0.0, 6.881, 0.0], [-19.629, 0.0, 0.0], [0.0, 0.0, 64.0]], "symbols": "Ba Ba As As Zn Zn As As Ba Ba Ba Ba As As Zn Zn As As Ba Ba Ba Ba As As Zn Zn As As Ba Ba Ba Ba As As Zn Zn As As Ba Ba Ba Ba As As Zn Zn As As Ba Ba Ba Ba As As Zn Zn As As Ba Ba Ba Ba As As Zn Zn As As Ba Ba Ba Ba As As Zn Zn As As Ba Ba Ba Ba As As Zn Zn As As Ba Ba Ba Ba As As Zn Zn As As Ba Ba Ba Ba As As Zn Zn As As Ba Ba Ba Ba As As Zn Zn As As Ba Ba Ga As Al As Ga As Al As Ga As Al As Ga As Al As Ga As Al As Ga As Al As Ga As Al As Ga As Al As Ga As Al As Ga As Al As Ga As Al As Ga As Al As Ga As Al As Ga As Al As Ga As Al As Ga As Al As Ga As Al As Ga As Al As Ga As Al As Ga As Al As Ga As Al As Ga As Al As Ga As Al As Ga As Al As Ga As Al As Ga As Al As Ga As Al As Ga As Al As Ga As Al As Ga As Al As Ga As Al As Ga As Al As Ga As Al As Ga As Al As Ga As Al As Ga As Al As", "substrate_atoms": 120, "positions_from_the_learned_potential_A": [[-13.09, 5.43, 7.47], [-9.81, 1.46, 7.48], [-9.82, 4.83, 7.92], [-6.54, 2.06, 7.92], [-11.45, 3.45, 9.37], [-8.18, 3.45, 9.37], [-9.81, 2.05, 10.76], [-13.09, 4.84, 10.76], [-6.54, 1.34, 11.21], [-9.82, 5.55, 11.22], [-9.81, 2.1, 14.16], [-13.09, 4.78, 14.16], [-6.54, 1.39, 14.58], [-9.81, 5.5, 14.58], [-8.18, 6.88, 16.03], [-11.45, 6.88, 16.03], [-13.09, 5.5, 17.47], [-9.81, 1.39, 17.47], [-9.81, 4.78, 17.9], [-6.54, 2.1, 17.9], [-13.09, 5.54, 20.88], [-9.81, 1.34, 20.88], [-9.81, 4.83, 21.3], [-6.54, 2.06, 21.3], [-11.45, 3.44, 22.75], [-8.18, 3.44, 22.75], [-9.81, 2.06, 24.19], [-13.09, 4.83, 24.19], [-6.54, 1.34, 24.62], [-9.81, 5.54, 24.62], [-9.85, 2.21, 27.53], [-13.08, 4.89, 27.68], [-6.53, 1.35, 27.89], [-9.9, 5.57, 27.93], [-8.2, 0.02, 29.26], [-11.31, 0.1, 29.51], [-12.78, 5.73, 31.21], [-9.67, 1.54, 30.68], [-9.57, 5.21, 31.67], [-6.55, 1.99, 31.23], [-6.54, 5.43, 7.47], [-3.27, 1.46, 7.48], [-3.28, 4.83, 7.92], [-0.0, 2.06, 7.92], [-4.9, 3.45, 9.37], [-1.64, 3.45, 9.37], [-3.27, 2.05, 10.76], [-6.54, 4.84, 10.76], [-0.0, 1.34, 11.21], [-3.27, 5.55, 11.22], [-3.27, 2.1, 14.16], [-6.54, 4.78, 14.16], [-0.0, 1.39, 14.58], [-3.27, 5.5, 14.58], [-1.64, 6.88, 16.03], [-4.91, 6.88, 16.03], [-6.54, 5.5, 17.47], [-3.27, 1.39, 17.47], [-3.27, 4.78, 17.9], [-0.0, 2.1, 17.9], [-6.54, 5.54, 20.88], [-3.27, 1.34, 20.88], [-3.27, 4.83, 21.3], [-0.0, 2.06, 21.3], [-4.91, 3.44, 22.75], [-1.64, 3.44, 22.75], [-3.27, 2.06, 24.19], [-6.54, 4.83, 24.19], [-0.0, 1.34, 24.62], [-3.27, 5.54, 24.62], [-3.33, 2.03, 27.54], [-6.59, 4.71, 27.49], [-19.59, 1.26, 27.98], [-3.3, 5.38, 27.91], [-1.71, 6.74, 29.33], [-4.94, 6.79, 29.33], [-6.59, 5.47, 30.65], [-3.33, 1.23, 30.73], [-3.35, 4.71, 31.27], [-0.19, 1.79, 31.42], [-0.0, 5.43, 7.47], [-16.36, 1.46, 7.48], [-16.36, 4.83, 7.92], [-13.09, 2.06, 7.92], [-17.99, 3.45, 9.37], [-14.72, 3.45, 9.37], [-16.36, 2.05, 10.76], [-0.0, 4.84, 10.76], [-13.09, 1.34, 11.21], [-16.36, 5.55, 11.22], [-16.36, 2.1, 14.16], [-19.63, 4.78, 14.16], [-13.09, 1.39, 14.58], [-16.36, 5.5, 14.58], [-14.72, 6.88, 16.03], [-17.99, 6.88, 16.03], [-19.63, 5.5, 17.47], [-16.36, 1.39, 17.47], [-16.36, 4.78, 17.9], [-13.09, 2.1, 17.9], [-19.63, 5.54, 20.88], [-16.36, 1.34, 20.88], [-16.36, 4.83, 21.3], [-13.09, 2.06, 21.3], [-17.99, 3.44, 22.75], [-14.72, 3.44, 22.75], [-16.36, 2.06, 24.19], [-19.63, 4.83, 24.19], [-13.09, 1.34, 24.62], [-16.36, 5.54, 24.62], [-16.29, 2.04, 27.82], [-0.13, 4.53, 27.49], [-13.11, 1.41, 28.15], [-16.21, 5.53, 28.26], [-14.6, 0.08, 29.87], [-18.21, 6.57, 29.26], [-0.09, 5.33, 30.74], [-16.06, 1.5, 31.37], [-16.59, 4.83, 31.53], [-12.81, 2.28, 31.42], [-6.07, 4.2, 55.83], [-5.11, 2.1, 56.53], [-5.82, 1.11, 54.39], [-4.99, 5.69, 54.26], [-5.83, 4.52, 52.26], [-5.02, 2.21, 52.31], [-5.82, 1.1, 50.28], [-5.0, 5.68, 50.28], [-5.83, 4.55, 48.27], [-5.01, 2.24, 48.27], [-5.82, 1.1, 46.27], [-5.0, 5.68, 46.27], [-5.83, 4.55, 44.26], [-5.01, 2.24, 44.26], [-5.82, 1.1, 42.26], [-5.0, 5.68, 42.26], [-5.83, 4.55, 40.25], [-5.01, 2.24, 40.25], [-5.87, 1.08, 38.31], [-5.02, 5.68, 38.26], [-5.8, 4.51, 36.26], [-4.98, 2.22, 36.33], [-6.02, 0.68, 34.84], [-5.03, 5.5, 34.12], [-9.34, 6.49, 55.83], [-8.38, 4.39, 56.53], [-9.09, 3.4, 54.39], [-8.27, 1.1, 54.26], [-9.11, 6.82, 52.26], [-8.29, 4.5, 52.31], [-9.1, 3.4, 50.28], [-8.27, 1.1, 50.28], [-9.1, 6.84, 48.27], [-8.28, 4.54, 48.27], [-9.1, 3.4, 46.27], [-8.27, 1.1, 46.27], [-9.1, 6.84, 44.26], [-8.28, 4.54, 44.26], [-9.1, 3.4, 42.26], [-8.27, 1.1, 42.26], [-9.1, 6.84, 40.25], [-8.28, 4.54, 40.25], [-9.14, 3.37, 38.29], [-8.32, 1.07, 38.21], [-9.19, 6.8, 36.2], [-8.25, 4.51, 36.29], [-9.26, 2.95, 34.79], [-8.29, 0.87, 34.05], [-15.88, 4.2, 55.83], [-14.92, 2.1, 56.53], [-15.63, 1.11, 54.39], [-14.81, 5.69, 54.26], [-15.65, 4.52, 52.26], [-14.84, 2.21, 52.31], [-15.64, 1.1, 50.28], [-14.81, 5.68, 50.28], [-15.65, 4.55, 48.27], [-14.83, 2.24, 48.27], [-15.64, 1.1, 46.27], [-14.81, 5.68, 46.27], [-15.65, 4.55, 44.26], [-14.83, 2.24, 44.26], [-15.64, 1.1, 42.26], [-14.81, 5.68, 42.26], [-15.65, 4.55, 40.25], [-14.83, 2.24, 40.25], [-15.58, 1.15, 38.15], [-14.79, 5.71, 38.26], [-15.53, 4.55, 36.24], [-14.86, 2.21, 36.0], [-15.85, 1.02, 33.89], [-14.99, 5.6, 34.16], [-12.61, 1.9, 55.83], [-11.65, 6.68, 56.53], [-12.36, 5.69, 54.39], [-11.54, 3.39, 54.26], [-12.38, 2.23, 52.26], [-11.57, 6.8, 52.31], [-12.37, 5.69, 50.28], [-11.54, 3.39, 50.28], [-12.37, 2.25, 48.27], [-11.55, 6.83, 48.27], [-12.37, 5.69, 46.27], [-11.54, 3.39, 46.27], [-12.37, 2.25, 44.26], [-11.55, 6.83, 44.26], [-12.37, 5.69, 42.26], [-11.54, 3.39, 42.26], [-12.37, 2.25, 40.25], [-11.55, 6.83, 40.25], [-12.35, 5.72, 38.16], [-11.58, 3.39, 38.2], [-12.41, 2.26, 36.16], [-11.63, 6.81, 36.0], [-12.6, 5.63, 33.89], [-11.5, 3.38, 34.12], [-19.16, 6.49, 55.83], [-18.19, 4.39, 56.53], [-18.9, 3.4, 54.39], [-18.08, 1.1, 54.26], [-18.92, 6.82, 52.26], [-18.11, 4.5, 52.31], [-18.91, 3.4, 50.28], [-18.09, 1.1, 50.28], [-18.92, 6.84, 48.27], [-18.1, 4.54, 48.27], [-18.91, 3.4, 46.27], [-18.09, 1.1, 46.27], [-18.92, 6.84, 44.26], [-18.1, 4.54, 44.26], [-18.91, 3.4, 42.26], [-18.09, 1.1, 42.26], [-18.92, 6.84, 40.25], [-18.1, 4.54, 40.25], [-18.91, 3.41, 38.28], [-18.04, 1.14, 38.29], [-18.85, 0.02, 36.31], [-18.02, 4.61, 36.34], [-19.12, 3.14, 34.85], [-18.29, 1.01, 34.17], [-2.8, 1.9, 55.83], [-1.83, 6.68, 56.53], [-2.54, 5.69, 54.39], [-1.72, 3.39, 54.26], [-2.56, 2.23, 52.26], [-1.75, 6.8, 52.31], [-2.55, 5.69, 50.28], [-1.73, 3.39, 50.28], [-2.56, 2.25, 48.27], [-1.74, 6.83, 48.27], [-2.55, 5.69, 46.27], [-1.73, 3.39, 46.27], [-2.56, 2.25, 44.26], [-1.74, 6.83, 44.26], [-2.55, 5.69, 42.26], [-1.73, 3.39, 42.26], [-2.56, 2.25, 40.25], [-1.74, 6.83, 40.25], [-2.58, 5.69, 38.31], [-1.73, 3.41, 38.25], [-2.54, 2.27, 36.24], [-1.68, 0.01, 36.38], [-2.74, 5.43, 34.87], [-1.79, 3.36, 34.13]], "relaxed_positions_A": [[-13.09, 5.43, 7.47], [-9.81, 1.46, 7.48], [-9.82, 4.83, 7.92], [-6.54, 2.06, 7.92], [-11.45, 3.45, 9.37], [-8.18, 3.45, 9.37], [-9.81, 2.05, 10.76], [-13.09, 4.84, 10.76], [-6.54, 1.34, 11.21], [-9.82, 5.55, 11.22], [-9.81, 2.1, 14.16], [-13.09, 4.78, 14.16], [-6.54, 1.39, 14.58], [-9.81, 5.5, 14.58], [-8.18, 6.88, 16.03], [-11.45, 6.88, 16.03], [-13.09, 5.5, 17.47], [-9.81, 1.39, 17.47], [-9.81, 4.78, 17.9], [-6.54, 2.1, 17.9], [-13.09, 5.54, 20.88], [-9.81, 1.34, 20.88], [-9.81, 4.83, 21.3], [-6.54, 2.06, 21.3], [-11.45, 3.44, 22.75], [-8.18, 3.44, 22.75], [-9.81, 2.06, 24.19], [-13.09, 4.83, 24.19], [-6.54, 1.34, 24.62], [-9.81, 5.54, 24.62], [-9.81, 2.2, 27.56], [-13.04, 4.89, 27.68], [-6.49, 1.38, 27.89], [-9.85, 5.54, 27.99], [-8.15, 0.03, 29.3], [-11.3, 0.11, 29.5], [-12.81, 5.7, 31.23], [-9.66, 1.56, 30.72], [-9.57, 5.16, 31.59], [-6.51, 2.04, 31.2], [-6.54, 5.43, 7.47], [-3.27, 1.46, 7.48], [-3.28, 4.83, 7.92], [-0.0, 2.06, 7.92], [-4.9, 3.45, 9.37], [-1.64, 3.45, 9.37], [-3.27, 2.05, 10.76], [-6.54, 4.84, 10.76], [-0.0, 1.34, 11.21], [-3.27, 5.55, 11.22], [-3.27, 2.1, 14.16], [-6.54, 4.78, 14.16], [0.0, 1.39, 14.58], [-3.27, 5.5, 14.58], [-1.64, 6.88, 16.03], [-4.91, 6.88, 16.03], [-6.54, 5.5, 17.47], [-3.27, 1.39, 17.47], [-3.27, 4.78, 17.9], [0.0, 2.1, 17.9], [-6.54, 5.54, 20.88], [-3.27, 1.34, 20.88], [-3.27, 4.83, 21.3], [0.0, 2.06, 21.3], [-4.91, 3.44, 22.75], [-1.64, 3.44, 22.75], [-3.27, 2.06, 24.19], [-6.54, 4.83, 24.19], [0.0, 1.34, 24.62], [-3.27, 5.54, 24.62], [-3.29, 2.04, 27.56], [-6.56, 4.74, 27.53], [-19.57, 1.28, 28.01], [-3.26, 5.39, 27.91], [-1.68, 6.75, 29.36], [-4.9, 6.82, 29.35], [-6.54, 5.47, 30.7], [-3.3, 1.26, 30.78], [-3.32, 4.72, 31.24], [-0.17, 1.82, 31.39], [-0.0, 5.43, 7.47], [-16.36, 1.46, 7.48], [-16.36, 4.83, 7.92], [-13.09, 2.06, 7.92], [-17.99, 3.45, 9.37], [-14.72, 3.45, 9.37], [-16.36, 2.05, 10.76], [-0.0, 4.84, 10.76], [-13.09, 1.34, 11.21], [-16.36, 5.55, 11.22], [-16.36, 2.1, 14.16], [-19.63, 4.78, 14.16], [-13.09, 1.39, 14.58], [-16.36, 5.5, 14.58], [-14.72, 6.88, 16.03], [-17.99, 6.88, 16.03], [-19.63, 5.5, 17.47], [-16.36, 1.39, 17.47], [-16.36, 4.78, 17.9], [-13.09, 2.1, 17.9], [-19.63, 5.54, 20.88], [-16.36, 1.34, 20.88], [-16.36, 4.83, 21.3], [-13.09, 2.06, 21.3], [-17.99, 3.44, 22.75], [-14.72, 3.44, 22.75], [-16.36, 2.06, 24.19], [-19.63, 4.83, 24.19], [-13.09, 1.34, 24.62], [-16.36, 5.54, 24.62], [-16.29, 2.04, 27.8], [-0.09, 4.57, 27.53], [-13.1, 1.41, 28.14], [-16.2, 5.53, 28.25], [-14.61, 0.08, 29.83], [-18.16, 6.6, 29.33], [-0.06, 5.34, 30.8], [-16.11, 1.47, 31.36], [-16.52, 4.81, 31.51], [-12.81, 2.25, 31.4], [-6.08, 4.2, 55.84], [-5.12, 2.1, 56.53], [-5.83, 1.11, 54.39], [-5.01, 5.69, 54.27], [-5.85, 4.53, 52.27], [-5.04, 2.21, 52.31], [-5.84, 1.11, 50.29], [-5.01, 5.69, 50.29], [-5.84, 4.55, 48.28], [-5.02, 2.25, 48.28], [-5.84, 1.11, 46.27], [-5.01, 5.69, 46.27], [-5.84, 4.55, 44.27], [-5.02, 2.25, 44.27], [-5.84, 1.11, 42.26], [-5.01, 5.69, 42.26], [-5.84, 4.55, 40.26], [-5.02, 2.25, 40.26], [-5.88, 1.08, 38.3], [-5.04, 5.67, 38.26], [-5.82, 4.49, 36.25], [-5.01, 2.2, 36.29], [-6.09, 0.65, 34.79], [-5.07, 5.47, 34.11], [-9.36, 6.5, 55.84], [-8.39, 4.39, 56.53], [-9.1, 3.4, 54.39], [-8.28, 1.11, 54.27], [-9.12, 6.82, 52.27], [-8.31, 4.51, 52.31], [-9.11, 3.4, 50.29], [-8.28, 1.1, 50.29], [-9.12, 6.85, 48.28], [-8.3, 4.54, 48.28], [-9.11, 3.4, 46.27], [-8.28, 1.1, 46.27], [-9.12, 6.85, 44.27], [-8.3, 4.54, 44.27], [-9.11, 3.4, 42.26], [-8.28, 1.1, 42.26], [-9.12, 6.85, 40.26], [-8.3, 4.54, 40.26], [-9.15, 3.37, 38.28], [-8.33, 1.06, 38.22], [-9.2, 6.8, 36.19], [-8.27, 4.5, 36.27], [-9.31, 2.94, 34.75], [-8.35, 0.85, 34.01], [-15.9, 4.2, 55.84], [-14.93, 2.1, 56.53], [-15.64, 1.11, 54.39], [-14.82, 5.69, 54.27], [-15.66, 4.53, 52.27], [-14.85, 2.21, 52.31], [-15.65, 1.11, 50.29], [-14.83, 5.69, 50.29], [-15.66, 4.55, 48.28], [-14.84, 2.25, 48.28], [-15.65, 1.11, 46.27], [-14.83, 5.69, 46.27], [-15.66, 4.55, 44.27], [-14.84, 2.25, 44.27], [-15.65, 1.11, 42.26], [-14.83, 5.69, 42.26], [-15.66, 4.55, 40.26], [-14.84, 2.25, 40.26], [-15.59, 1.15, 38.15], [-14.81, 5.7, 38.27], [-15.55, 4.55, 36.25], [-14.88, 2.21, 36.01], [-15.86, 1.01, 33.87], [-15.0, 5.61, 34.19], [-12.63, 1.91, 55.84], [-11.66, 6.69, 56.53], [-12.37, 5.7, 54.39], [-11.55, 3.4, 54.27], [-12.39, 2.24, 52.27], [-11.58, 6.8, 52.31], [-12.38, 5.69, 50.29], [-11.56, 3.4, 50.29], [-12.39, 2.26, 48.28], [-11.57, 6.84, 48.28], [-12.38, 5.69, 46.27], [-11.56, 3.4, 46.27], [-12.39, 2.26, 44.27], [-11.57, 6.84, 44.27], [-12.38, 5.69, 42.26], [-11.56, 3.4, 42.26], [-12.39, 2.26, 40.26], [-11.57, 6.84, 40.26], [-12.36, 5.73, 38.16], [-11.6, 3.38, 38.21], [-12.42, 2.25, 36.16], [-11.65, 6.8, 36.0], [-12.63, 5.61, 33.85], [-11.55, 3.38, 34.12], [-19.17, 6.5, 55.84], [-18.2, 4.39, 56.53], [-18.91, 3.4, 54.39], [-18.09, 1.11, 54.27], [-18.93, 6.82, 52.27], [-18.12, 4.51, 52.31], [-18.92, 3.4, 50.29], [-18.1, 1.1, 50.29], [-18.93, 6.85, 48.28], [-18.11, 4.54, 48.28], [-18.92, 3.4, 46.27], [-18.1, 1.1, 46.27], [-18.93, 6.85, 44.27], [-18.11, 4.54, 44.27], [-18.92, 3.4, 42.26], [-18.1, 1.1, 42.26], [-18.93, 6.85, 40.26], [-18.11, 4.54, 40.26], [-18.93, 3.42, 38.28], [-18.06, 1.14, 38.3], [-18.87, 0.04, 36.3], [-18.03, 4.63, 36.34], [-19.14, 3.17, 34.84], [-18.3, 1.03, 34.17], [-2.81, 1.91, 55.84], [-1.85, 6.69, 56.53], [-2.56, 5.7, 54.39], [-1.74, 3.4, 54.27], [-2.58, 2.24, 52.27], [-1.76, 6.8, 52.31], [-2.57, 5.69, 50.29], [-1.74, 3.4, 50.29], [-2.57, 2.26, 48.28], [-1.75, 6.84, 48.28], [-2.57, 5.69, 46.27], [-1.74, 3.4, 46.27], [-2.57, 2.26, 44.27], [-1.75, 6.84, 44.27], [-2.57, 5.69, 42.26], [-1.74, 3.4, 42.26], [-2.57, 2.26, 40.26], [-1.75, 6.84, 40.26], [-2.59, 5.7, 38.3], [-1.76, 3.4, 38.25], [-2.57, 2.28, 36.22], [-1.7, 0.02, 36.37], [-2.78, 5.44, 34.85], [-1.81, 3.36, 34.13]], "largest_force_eV_per_A": 0.023}, "notes_on_the_results": {"warnings": ["The crystals have begun to react or mix, and the values include that. These atoms have lost at least half of their shortest bonds to their own crystal, and are bonded to the other: 1 As of Ba₂ZnAs₂ (from Zn to Al)."]}, "run_times": ["structure search with the learned potential PET-MAD and D3 (264 atoms): 383 s on 16 vCPUs (Intel Xeon).", "r²SCAN+rVV10 potentials and edges of a bulk crystal in our DFT code, 2 runs (4 to 10 atoms): 7 to 11 s each on 16 vCPUs (AMD EPYC, Intel Xeon).", "HSE06 band edges of a bulk crystal in our DFT code, 2 runs (4 to 10 atoms): 9 to 13 s each on 16 vCPUs (AMD EPYC).", "r²SCAN+rVV10 relaxation of a slab in our DFT code, 5 runs (120 to 264 atoms): 211 to 2,468 s each on 16 vCPUs (Intel Xeon).", "r²SCAN+rVV10 single point of a slab in our DFT code, 2 runs (264 atoms): 722 to 764 s each on 60 vCPUs (Intel Xeon).", "r²SCAN+rVV10 single point of a slab in our DFT code, 3 runs (120 to 144 atoms): 416 to 459 s each on 16 vCPUs (Intel Xeon)."]}